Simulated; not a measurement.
{"series": "Thermal ALD from Ti(C6H6)2 and SiH2I2", "what_changes": "the film or its face", "about": "These values are gathered from the members' own records, and the series may have further members that aren't given here. A pair of members is compared in the methods that have both. The methods disagree on it if two put it in opposite orders, each by more than any stated margin, and it's otherwise too close to tell if one is within that margin. Signs are counted likewise. A percentage is null where the mean size is within the margin. Agreement between methods doesn't show that they're right.", "quantities": [{"quantity": "the lowest temperature at which the precursor by itself goes on depositing its metal, or a carbide, nitride, oxide or phosphide of it, in K", "methods_and_checks": ["Our own mean-field simulations of thermal ALD on one face of the film, every 25 °C from 50 to 650 °C, with rate constants from plane-wave DFT: rev-vdW-DF2's structures and vibrations, and each functional's single points. Doses are 10 Pa of the precursor for 2 s and 100 Pa of each co-reactant for 10 s. optB88-vdW is close kin to rev-vdW-DF2, and RPBE has no dispersion, which can give a molecule a false barrier to landing. The model has only the film's own surface and buries free carbon only where a quantity says so, so it can miss the decomposition that ends a real window. It assumes that by-products never return, so that an uphill cycle can run, that a dose of Si or B limits itself, and that just one layer of a compound film can react in a cycle, and mixes freely. It also assumes that H and a co-reactant's own species don't crowd the precursor's, though in DFT's layers they do. Many windows rest on that, so a note gives rev-vdW-DF2's value with shared crowding where it differs. Each cycle has its own list of steps, whose choice can change a carbon-bearing precursor's growth hundreds of times, and decide whether there is any. A full layer can jam, since a step's products need their whole size in it, which can give a false lack of growth. Growth can be very sensitive to those sizes: making one residue 7% smaller cut one cycle's a hundredfold, and giving fragments that differ only in H their own sizes, in place of one, moved some onsets by over 200 K, in several functionals alike. Growth counts as the film's where it's near its composition, the precursor doesn't go on depositing with its residues, and no one foreign solid stays favoured, with over one atom a nm² of its foreign elements on the face, through all the doses (in unlimited growth, the precursor's) of the last cycle, or of most of the last ones where they swing. One usually is after some dose, so a real film may be impure. Growth doesn't count as self-limited where a longer dose of the precursor, or of a co-reactant with Al or Zn, was found to raise the deposit steeply, to several layers. All four functionals put every checked deposition from a halide, a carbonyl or RuO4 too far uphill, by about half of its enthalpy's mean size, so a lack of growth, or etching, may be false even where they agree. This model missed our pass mark against published processes (70% of each outcome right, and temperatures within 50 K, better than guessing their median and 75% in order). So did an earlier version, whose cases guided its changes. It ran at its own doses, on flat faces, and is fitted to no case, but wasn't built blind to any. Growth counted, self-limited or not, at any temperature that the paper tried, unless one foreign solid stayed favoured. The figures are rev-vdW-DF2's. Its new cases are too few for a pass. Of 6 processes that grew the metal, it grew it in 3, but all of those are just old cases with one more dose. In 6 that grew an oxide or a nitride, it grew no metal, but nothing else either. For 7 precursors, its temperatures of decomposition were a mean 219 K from the published ones (42% of the absolute temperature; +162 K with its sign), or 120 K (23%; +40 K) if their carbon can become graphite, against 85 K for guessing their median. Many of the published ones are only upper bounds, and one is disputed. On the old cases, which are no test of the changes, it grew the metal in 19 of the 24 that did (RPBE in 4, and rev-vdW-DF2 in 2 if every adsorbate crowds every other), and wrongly in 3 of the 11 that didn't. It was off by 78 K (16%; +58 K) in 18 lowest reported temperatures of growth, against 47 K for guessing, and by 267 K (50%; +255 K) in 8 of decomposition, or 126 K (24%; +37 K) with graphite, against 86 K. Temperatures outside 50 to 650 °C count as those ends, and without graphite 9 of the 15 precursors didn't decompose below 650 °C. Most of the processes that grew the metal burn the ligands of Ru, Rh or Ir, and none confirms the model's growth from a chloride, or of a silicide or an aluminide. The model also missed our pass mark on published processes for Co, Cu, Ni, Pt, W and four nitrides, with no silicide or aluminide among them. They were listed beforehand, but the model was then changed after runs on closely related cycles, and a few weren't calculated. In rev-vdW-DF2 it grew the metal in 13 of 15 that did (7 if every adsorbate crowds every other, and 4 in RPBE), though two of those were only a Cu precursor's own decomposition. The count stayed at 13 until more of nitrogen's steps were added, which made it 14, but that came after these results had been seen, so the gain is no test. It grew the metal in just 2 of 12 more that had been set aside as poorer tests. It grew a conducting nitride in 2 of 10 that did, and only from 450 °C. Of 28 that gave an oxide, another nitride or nothing, it wrongly grew the conductor in 11 (4 with that crowding), and nothing in 14. With O₂ or O₃ as the only co-reactant, all 12 processes of Co, Cu, Ni and W really gave oxides, but it gave the metal in 7. It was off by a mean 122 K (23% of the absolute temperature; +89 K with its sign) in 11 lowest reported temperatures of growth, most of all on the nitrides, against 79 K for guessing their median. In 11 temperatures of decomposition, many only bounds and none on Cu or Ni, it was off by 264 K (51%; +264 K), or 135 K (26%; +84 K) with graphite, against 66 K. Those figures count as 650 °C the 2 that didn't grow below that, and the 7 that didn't decompose (1 with graphite)."], "members": [{"member": "C49-TiSi₂(021)", "note": "No temperature can be given in r²SCAN+rVV10 and RPBE. With shared crowding, 823 K. Any metal from the precursor by itself grows at this compound face's rates, though it would soon cover the face, so such growth may be false. The precursor's carbon has no sink in the model's main runs, so any that stays shuts the face, and limits the growth by assumption. A lack of deposition by the precursor alone, or a window's upper end, is therefore no sign that it's stable. In the other limit, if its carbon can also become graphite with no barrier, which may be too easy, the precursor alone first goes on depositing at 400 °C in rev-vdW-DF2. Only bare C atoms and chains become graphite, so any other fragments can jam the face, and delay that by over 100 K.", "rev-vdW-DF2": 898.0, "optB88-vdW": 798.0}, {"member": "C54-TiSi₂(111)", "note": "No temperature can be given in rev-vdW-DF2, r²SCAN+rVV10, optB88-vdW and RPBE. The precursor's carbon has no sink in the model's main runs, so any that stays shuts the face, and limits the growth by assumption. A lack of deposition by the precursor alone, or a window's upper end, is therefore no sign that it's stable. In the other limit, if its carbon can also become graphite with no barrier, which may be too easy, the precursor alone first goes on depositing at 425 °C in rev-vdW-DF2. Only bare C atoms and chains become graphite, so any other fragments can jam the face, and delay that by over 100 K."}, {"member": "C54-TiSi₂(131)", "note": "No temperature can be given in rev-vdW-DF2, r²SCAN+rVV10, optB88-vdW and RPBE. The precursor's carbon has no sink in the model's main runs, so any that stays shuts the face, and limits the growth by assumption. A lack of deposition by the precursor alone, or a window's upper end, is therefore no sign that it's stable. In the other limit, if its carbon can also become graphite with no barrier, which may be too easy, the precursor alone first goes on depositing at 325 °C in rev-vdW-DF2. Only bare C atoms and chains become graphite, so any other fragments can jam the face, and delay that by over 100 K."}, {"member": "TiSi(210)", "note": "No temperature can be given in rev-vdW-DF2, r²SCAN+rVV10, optB88-vdW and RPBE. The precursor's carbon has no sink in the model's main runs, so any that stays shuts the face, and limits the growth by assumption. A lack of deposition by the precursor alone, or a window's upper end, is therefore no sign that it's stable. In the other limit, if its carbon can also become graphite with no barrier, which may be too easy, the precursor alone first goes on depositing at 425 °C in rev-vdW-DF2. Only bare C atoms and chains become graphite, so any other fragments can jam the face, and delay that by over 100 K."}, {"member": "Ti₅Si₃(0001)", "note": "No temperature can be given in rev-vdW-DF2, r²SCAN+rVV10 and optB88-vdW. With shared crowding, 523 K. Any metal from the precursor by itself grows at this compound face's rates, though it would soon cover the face, so such growth may be false. The precursor's carbon has no sink in the model's main runs, so any that stays shuts the face, and limits the growth by assumption. A lack of deposition by the precursor alone, or a window's upper end, is therefore no sign that it's stable. In the other limit, if its carbon can also become graphite with no barrier, which may be too easy, the precursor alone still stops up to 650 °C in rev-vdW-DF2. Other residues, or fragments that don't reach bare C, can still shut the face, so that is no sign of stability either.", "RPBE": 398.0}]}, {"quantity": "the lowest temperature at which one dose of the precursor by itself leaves a C atom a nm² in broken ligands, in K", "methods_and_checks": ["Our own mean-field simulations of thermal ALD on one face of the film, every 25 °C from 50 to 650 °C, with rate constants from plane-wave DFT: rev-vdW-DF2's structures and vibrations, and each functional's single points. Doses are 10 Pa of the precursor for 2 s and 100 Pa of each co-reactant for 10 s. optB88-vdW is close kin to rev-vdW-DF2, and RPBE has no dispersion, which can give a molecule a false barrier to landing. The model has only the film's own surface and buries free carbon only where a quantity says so, so it can miss the decomposition that ends a real window. It assumes that by-products never return, so that an uphill cycle can run, that a dose of Si or B limits itself, and that just one layer of a compound film can react in a cycle, and mixes freely. It also assumes that H and a co-reactant's own species don't crowd the precursor's, though in DFT's layers they do. Many windows rest on that, so a note gives rev-vdW-DF2's value with shared crowding where it differs. Each cycle has its own list of steps, whose choice can change a carbon-bearing precursor's growth hundreds of times, and decide whether there is any. A full layer can jam, since a step's products need their whole size in it, which can give a false lack of growth. Growth can be very sensitive to those sizes: making one residue 7% smaller cut one cycle's a hundredfold, and giving fragments that differ only in H their own sizes, in place of one, moved some onsets by over 200 K, in several functionals alike. Growth counts as the film's where it's near its composition, the precursor doesn't go on depositing with its residues, and no one foreign solid stays favoured, with over one atom a nm² of its foreign elements on the face, through all the doses (in unlimited growth, the precursor's) of the last cycle, or of most of the last ones where they swing. One usually is after some dose, so a real film may be impure. Growth doesn't count as self-limited where a longer dose of the precursor, or of a co-reactant with Al or Zn, was found to raise the deposit steeply, to several layers. All four functionals put every checked deposition from a halide, a carbonyl or RuO4 too far uphill, by about half of its enthalpy's mean size, so a lack of growth, or etching, may be false even where they agree. This model missed our pass mark against published processes (70% of each outcome right, and temperatures within 50 K, better than guessing their median and 75% in order). So did an earlier version, whose cases guided its changes. It ran at its own doses, on flat faces, and is fitted to no case, but wasn't built blind to any. Growth counted, self-limited or not, at any temperature that the paper tried, unless one foreign solid stayed favoured. The figures are rev-vdW-DF2's. Its new cases are too few for a pass. Of 6 processes that grew the metal, it grew it in 3, but all of those are just old cases with one more dose. In 6 that grew an oxide or a nitride, it grew no metal, but nothing else either. For 7 precursors, its temperatures of decomposition were a mean 219 K from the published ones (42% of the absolute temperature; +162 K with its sign), or 120 K (23%; +40 K) if their carbon can become graphite, against 85 K for guessing their median. Many of the published ones are only upper bounds, and one is disputed. On the old cases, which are no test of the changes, it grew the metal in 19 of the 24 that did (RPBE in 4, and rev-vdW-DF2 in 2 if every adsorbate crowds every other), and wrongly in 3 of the 11 that didn't. It was off by 78 K (16%; +58 K) in 18 lowest reported temperatures of growth, against 47 K for guessing, and by 267 K (50%; +255 K) in 8 of decomposition, or 126 K (24%; +37 K) with graphite, against 86 K. Temperatures outside 50 to 650 °C count as those ends, and without graphite 9 of the 15 precursors didn't decompose below 650 °C. Most of the processes that grew the metal burn the ligands of Ru, Rh or Ir, and none confirms the model's growth from a chloride, or of a silicide or an aluminide. The model also missed our pass mark on published processes for Co, Cu, Ni, Pt, W and four nitrides, with no silicide or aluminide among them. They were listed beforehand, but the model was then changed after runs on closely related cycles, and a few weren't calculated. In rev-vdW-DF2 it grew the metal in 13 of 15 that did (7 if every adsorbate crowds every other, and 4 in RPBE), though two of those were only a Cu precursor's own decomposition. The count stayed at 13 until more of nitrogen's steps were added, which made it 14, but that came after these results had been seen, so the gain is no test. It grew the metal in just 2 of 12 more that had been set aside as poorer tests. It grew a conducting nitride in 2 of 10 that did, and only from 450 °C. Of 28 that gave an oxide, another nitride or nothing, it wrongly grew the conductor in 11 (4 with that crowding), and nothing in 14. With O₂ or O₃ as the only co-reactant, all 12 processes of Co, Cu, Ni and W really gave oxides, but it gave the metal in 7. It was off by a mean 122 K (23% of the absolute temperature; +89 K with its sign) in 11 lowest reported temperatures of growth, most of all on the nitrides, against 79 K for guessing their median. In 11 temperatures of decomposition, many only bounds and none on Cu or Ni, it was off by 264 K (51%; +264 K), or 135 K (26%; +84 K) with graphite, against 66 K. Those figures count as 650 °C the 2 that didn't grow below that, and the 7 that didn't decompose (1 with graphite)."], "members": [{"member": "C49-TiSi₂(021)", "note": "None up to 923 K in RPBE. With shared crowding, 648 K. Any metal from the precursor by itself grows at this compound face's rates, though it would soon cover the face, so such growth may be false. The precursor's carbon has no sink in the model's main runs, so any that stays shuts the face, and limits the growth by assumption. A lack of deposition by the precursor alone, or a window's upper end, is therefore no sign that it's stable. In the other limit, if its carbon can also become graphite with no barrier, which may be too easy, the precursor alone first goes on depositing at 400 °C in rev-vdW-DF2. Only bare C atoms and chains become graphite, so any other fragments can jam the face, and delay that by over 100 K.", "rev-vdW-DF2": 623.0, "r²SCAN+rVV10": 673.0, "optB88-vdW": 673.0}, {"member": "C54-TiSi₂(111)", "note": "None up to 923 K in RPBE. Perhaps lower in rev-vdW-DF2, r²SCAN+rVV10 and optB88-vdW. The precursor's carbon has no sink in the model's main runs, so any that stays shuts the face, and limits the growth by assumption. A lack of deposition by the precursor alone, or a window's upper end, is therefore no sign that it's stable. In the other limit, if its carbon can also become graphite with no barrier, which may be too easy, the precursor alone first goes on depositing at 425 °C in rev-vdW-DF2. Only bare C atoms and chains become graphite, so any other fragments can jam the face, and delay that by over 100 K.", "rev-vdW-DF2": 323.0, "r²SCAN+rVV10": 323.0, "optB88-vdW": 323.0}, {"member": "C54-TiSi₂(131)", "note": "None up to 923 K in RPBE. Perhaps lower in rev-vdW-DF2, r²SCAN+rVV10 and optB88-vdW. The precursor's carbon has no sink in the model's main runs, so any that stays shuts the face, and limits the growth by assumption. A lack of deposition by the precursor alone, or a window's upper end, is therefore no sign that it's stable. In the other limit, if its carbon can also become graphite with no barrier, which may be too easy, the precursor alone first goes on depositing at 325 °C in rev-vdW-DF2. Only bare C atoms and chains become graphite, so any other fragments can jam the face, and delay that by over 100 K.", "rev-vdW-DF2": 323.0, "r²SCAN+rVV10": 323.0, "optB88-vdW": 323.0}, {"member": "TiSi(210)", "note": "None up to 923 K in RPBE. Perhaps lower in rev-vdW-DF2, r²SCAN+rVV10 and optB88-vdW. The precursor's carbon has no sink in the model's main runs, so any that stays shuts the face, and limits the growth by assumption. A lack of deposition by the precursor alone, or a window's upper end, is therefore no sign that it's stable. In the other limit, if its carbon can also become graphite with no barrier, which may be too easy, the precursor alone first goes on depositing at 425 °C in rev-vdW-DF2. Only bare C atoms and chains become graphite, so any other fragments can jam the face, and delay that by over 100 K.", "rev-vdW-DF2": 323.0, "r²SCAN+rVV10": 323.0, "optB88-vdW": 323.0}, {"member": "Ti₅Si₃(0001)", "note": "Perhaps lower in rev-vdW-DF2, r²SCAN+rVV10, optB88-vdW and RPBE. Any metal from the precursor by itself grows at this compound face's rates, though it would soon cover the face, so such growth may be false. The precursor's carbon has no sink in the model's main runs, so any that stays shuts the face, and limits the growth by assumption. A lack of deposition by the precursor alone, or a window's upper end, is therefore no sign that it's stable. In the other limit, if its carbon can also become graphite with no barrier, which may be too easy, the precursor alone still stops up to 650 °C in rev-vdW-DF2. Other residues, or fragments that don't reach bare C, can still shut the face, so that is no sign of stability either.", "rev-vdW-DF2": 323.0, "r²SCAN+rVV10": 323.0, "optB88-vdW": 323.0, "RPBE": 323.0}], "agreement": {"margin": 25.0, "all methods but RPBE": {"on_each_member's_sign": {"agree": 5, "disagree": 0}, "on_each_pair's_order": {"agree": 4, "disagree": 0, "too_close_to_tell": 6}}, "all methods": {"on_each_member's_sign": {"agree": 5, "disagree": 0}, "on_each_pair's_order": {"agree": 4, "disagree": 0, "too_close_to_tell": 6}}, "r²SCAN+rVV10 against rev-vdW-DF2": {"on_each_member's_sign": {"agree": 5, "disagree": 0}, "on_each_pair's_order": {"agree": 4, "disagree": 0, "too_close_to_tell": 6}, "mean_difference": 10.0, "mean_absolute_difference_as_percent_of_the_mean_size": 2.6, "mean_absolute_difference_in_changes_between_members_as_percent_of_their_mean_size": 16.7}, "optB88-vdW against rev-vdW-DF2": {"on_each_member's_sign": {"agree": 5, "disagree": 0}, "on_each_pair's_order": {"agree": 4, "disagree": 0, "too_close_to_tell": 6}, "mean_difference": 10.0, "mean_absolute_difference_as_percent_of_the_mean_size": 2.6, "mean_absolute_difference_in_changes_between_members_as_percent_of_their_mean_size": 16.7}}}, {"quantity": "the lowest temperature at which the precursor by itself goes on depositing if its carbon can also become graphite with no barrier, in K", "methods_and_checks": ["Our own mean-field simulations of thermal ALD on one face of the film, every 25 °C from 50 to 650 °C, with rate constants from plane-wave DFT: rev-vdW-DF2's structures and vibrations, and each functional's single points. Doses are 10 Pa of the precursor for 2 s and 100 Pa of each co-reactant for 10 s. optB88-vdW is close kin to rev-vdW-DF2, and RPBE has no dispersion, which can give a molecule a false barrier to landing. The model has only the film's own surface and buries free carbon only where a quantity says so, so it can miss the decomposition that ends a real window. It assumes that by-products never return, so that an uphill cycle can run, that a dose of Si or B limits itself, and that just one layer of a compound film can react in a cycle, and mixes freely. It also assumes that H and a co-reactant's own species don't crowd the precursor's, though in DFT's layers they do. Many windows rest on that, so a note gives rev-vdW-DF2's value with shared crowding where it differs. Each cycle has its own list of steps, whose choice can change a carbon-bearing precursor's growth hundreds of times, and decide whether there is any. A full layer can jam, since a step's products need their whole size in it, which can give a false lack of growth. Growth can be very sensitive to those sizes: making one residue 7% smaller cut one cycle's a hundredfold, and giving fragments that differ only in H their own sizes, in place of one, moved some onsets by over 200 K, in several functionals alike. Growth counts as the film's where it's near its composition, the precursor doesn't go on depositing with its residues, and no one foreign solid stays favoured, with over one atom a nm² of its foreign elements on the face, through all the doses (in unlimited growth, the precursor's) of the last cycle, or of most of the last ones where they swing. One usually is after some dose, so a real film may be impure. Growth doesn't count as self-limited where a longer dose of the precursor, or of a co-reactant with Al or Zn, was found to raise the deposit steeply, to several layers. All four functionals put every checked deposition from a halide, a carbonyl or RuO4 too far uphill, by about half of its enthalpy's mean size, so a lack of growth, or etching, may be false even where they agree. This model missed our pass mark against published processes (70% of each outcome right, and temperatures within 50 K, better than guessing their median and 75% in order). So did an earlier version, whose cases guided its changes. It ran at its own doses, on flat faces, and is fitted to no case, but wasn't built blind to any. Growth counted, self-limited or not, at any temperature that the paper tried, unless one foreign solid stayed favoured. The figures are rev-vdW-DF2's. Its new cases are too few for a pass. Of 6 processes that grew the metal, it grew it in 3, but all of those are just old cases with one more dose. In 6 that grew an oxide or a nitride, it grew no metal, but nothing else either. For 7 precursors, its temperatures of decomposition were a mean 219 K from the published ones (42% of the absolute temperature; +162 K with its sign), or 120 K (23%; +40 K) if their carbon can become graphite, against 85 K for guessing their median. Many of the published ones are only upper bounds, and one is disputed. On the old cases, which are no test of the changes, it grew the metal in 19 of the 24 that did (RPBE in 4, and rev-vdW-DF2 in 2 if every adsorbate crowds every other), and wrongly in 3 of the 11 that didn't. It was off by 78 K (16%; +58 K) in 18 lowest reported temperatures of growth, against 47 K for guessing, and by 267 K (50%; +255 K) in 8 of decomposition, or 126 K (24%; +37 K) with graphite, against 86 K. Temperatures outside 50 to 650 °C count as those ends, and without graphite 9 of the 15 precursors didn't decompose below 650 °C. Most of the processes that grew the metal burn the ligands of Ru, Rh or Ir, and none confirms the model's growth from a chloride, or of a silicide or an aluminide. The model also missed our pass mark on published processes for Co, Cu, Ni, Pt, W and four nitrides, with no silicide or aluminide among them. They were listed beforehand, but the model was then changed after runs on closely related cycles, and a few weren't calculated. In rev-vdW-DF2 it grew the metal in 13 of 15 that did (7 if every adsorbate crowds every other, and 4 in RPBE), though two of those were only a Cu precursor's own decomposition. The count stayed at 13 until more of nitrogen's steps were added, which made it 14, but that came after these results had been seen, so the gain is no test. It grew the metal in just 2 of 12 more that had been set aside as poorer tests. It grew a conducting nitride in 2 of 10 that did, and only from 450 °C. Of 28 that gave an oxide, another nitride or nothing, it wrongly grew the conductor in 11 (4 with that crowding), and nothing in 14. With O₂ or O₃ as the only co-reactant, all 12 processes of Co, Cu, Ni and W really gave oxides, but it gave the metal in 7. It was off by a mean 122 K (23% of the absolute temperature; +89 K with its sign) in 11 lowest reported temperatures of growth, most of all on the nitrides, against 79 K for guessing their median. In 11 temperatures of decomposition, many only bounds and none on Cu or Ni, it was off by 264 K (51%; +264 K), or 135 K (26%; +84 K) with graphite, against 66 K. Those figures count as 650 °C the 2 that didn't grow below that, and the 7 that didn't decompose (1 with graphite)."], "members": [{"member": "C49-TiSi₂(021)", "note": "No temperature can be given in RPBE. Any metal from the precursor by itself grows at this compound face's rates, though it would soon cover the face, so such growth may be false. The precursor's carbon has no sink in the model's main runs, so any that stays shuts the face, and limits the growth by assumption. A lack of deposition by the precursor alone, or a window's upper end, is therefore no sign that it's stable. In the other limit, if its carbon can also become graphite with no barrier, which may be too easy, the precursor alone first goes on depositing at 400 °C in rev-vdW-DF2. Only bare C atoms and chains become graphite, so any other fragments can jam the face, and delay that by over 100 K.", "rev-vdW-DF2": 673.0, "r²SCAN+rVV10": 698.0, "optB88-vdW": 648.0}, {"member": "C54-TiSi₂(111)", "note": "No temperature can be given in RPBE. The precursor's carbon has no sink in the model's main runs, so any that stays shuts the face, and limits the growth by assumption. A lack of deposition by the precursor alone, or a window's upper end, is therefore no sign that it's stable. In the other limit, if its carbon can also become graphite with no barrier, which may be too easy, the precursor alone first goes on depositing at 425 °C in rev-vdW-DF2. Only bare C atoms and chains become graphite, so any other fragments can jam the face, and delay that by over 100 K.", "rev-vdW-DF2": 698.0, "r²SCAN+rVV10": 748.0, "optB88-vdW": 723.0}, {"member": "C54-TiSi₂(131)", "note": "No temperature can be given in RPBE. With shared crowding, 623 K. The precursor's carbon has no sink in the model's main runs, so any that stays shuts the face, and limits the growth by assumption. A lack of deposition by the precursor alone, or a window's upper end, is therefore no sign that it's stable. In the other limit, if its carbon can also become graphite with no barrier, which may be too easy, the precursor alone first goes on depositing at 325 °C in rev-vdW-DF2. Only bare C atoms and chains become graphite, so any other fragments can jam the face, and delay that by over 100 K.", "rev-vdW-DF2": 598.0, "r²SCAN+rVV10": 623.0, "optB88-vdW": 598.0}, {"member": "TiSi(210)", "note": "No temperature can be given in RPBE. The precursor's carbon has no sink in the model's main runs, so any that stays shuts the face, and limits the growth by assumption. A lack of deposition by the precursor alone, or a window's upper end, is therefore no sign that it's stable. In the other limit, if its carbon can also become graphite with no barrier, which may be too easy, the precursor alone first goes on depositing at 425 °C in rev-vdW-DF2. Only bare C atoms and chains become graphite, so any other fragments can jam the face, and delay that by over 100 K.", "rev-vdW-DF2": 698.0, "r²SCAN+rVV10": 698.0, "optB88-vdW": 648.0}, {"member": "Ti₅Si₃(0001)", "note": "No temperature can be given in rev-vdW-DF2, r²SCAN+rVV10 and optB88-vdW. With shared crowding, 523 K. Any metal from the precursor by itself grows at this compound face's rates, though it would soon cover the face, so such growth may be false. The precursor's carbon has no sink in the model's main runs, so any that stays shuts the face, and limits the growth by assumption. A lack of deposition by the precursor alone, or a window's upper end, is therefore no sign that it's stable. In the other limit, if its carbon can also become graphite with no barrier, which may be too easy, the precursor alone still stops up to 650 °C in rev-vdW-DF2. Other residues, or fragments that don't reach bare C, can still shut the face, so that is no sign of stability either.", "RPBE": 398.0}], "agreement": {"margin": 25.0, "all methods but RPBE": {"on_each_member's_sign": {"agree": 4, "disagree": 0}, "on_each_pair's_order": {"agree": 3, "disagree": 0, "too_close_to_tell": 3}}, "all methods": {"on_each_member's_sign": {"agree": 4, "disagree": 0}, "on_each_pair's_order": {"agree": 3, "disagree": 0, "too_close_to_tell": 3}}, "r²SCAN+rVV10 against rev-vdW-DF2": {"on_each_member's_sign": {"agree": 4, "disagree": 0}, "on_each_pair's_order": {"agree": 3, "disagree": 0, "too_close_to_tell": 3}, "mean_difference": 25.0, "mean_absolute_difference_as_percent_of_the_mean_size": 3.7, "mean_absolute_difference_in_changes_between_members_as_percent_of_their_mean_size": 46.2}, "optB88-vdW against rev-vdW-DF2": {"on_each_member's_sign": {"agree": 4, "disagree": 0}, "on_each_pair's_order": {"agree": 3, "disagree": 0, "too_close_to_tell": 3}, "mean_difference": -12.5, "mean_absolute_difference_as_percent_of_the_mean_size": 3.7, "mean_absolute_difference_in_changes_between_members_as_percent_of_their_mean_size": 76.9}}}, {"quantity": "the width of the film's window of self-limited growth up to 400 °C, in K (25 for each temperature in it)", "methods_and_checks": ["Our own mean-field simulations of thermal ALD on one face of the film, every 25 °C from 50 to 650 °C, with rate constants from plane-wave DFT: rev-vdW-DF2's structures and vibrations, and each functional's single points. Doses are 10 Pa of the precursor for 2 s and 100 Pa of each co-reactant for 10 s. optB88-vdW is close kin to rev-vdW-DF2, and RPBE has no dispersion, which can give a molecule a false barrier to landing. The model has only the film's own surface and buries free carbon only where a quantity says so, so it can miss the decomposition that ends a real window. It assumes that by-products never return, so that an uphill cycle can run, that a dose of Si or B limits itself, and that just one layer of a compound film can react in a cycle, and mixes freely. It also assumes that H and a co-reactant's own species don't crowd the precursor's, though in DFT's layers they do. Many windows rest on that, so a note gives rev-vdW-DF2's value with shared crowding where it differs. Each cycle has its own list of steps, whose choice can change a carbon-bearing precursor's growth hundreds of times, and decide whether there is any. A full layer can jam, since a step's products need their whole size in it, which can give a false lack of growth. Growth can be very sensitive to those sizes: making one residue 7% smaller cut one cycle's a hundredfold, and giving fragments that differ only in H their own sizes, in place of one, moved some onsets by over 200 K, in several functionals alike. Growth counts as the film's where it's near its composition, the precursor doesn't go on depositing with its residues, and no one foreign solid stays favoured, with over one atom a nm² of its foreign elements on the face, through all the doses (in unlimited growth, the precursor's) of the last cycle, or of most of the last ones where they swing. One usually is after some dose, so a real film may be impure. Growth doesn't count as self-limited where a longer dose of the precursor, or of a co-reactant with Al or Zn, was found to raise the deposit steeply, to several layers. All four functionals put every checked deposition from a halide, a carbonyl or RuO4 too far uphill, by about half of its enthalpy's mean size, so a lack of growth, or etching, may be false even where they agree. This model missed our pass mark against published processes (70% of each outcome right, and temperatures within 50 K, better than guessing their median and 75% in order). So did an earlier version, whose cases guided its changes. It ran at its own doses, on flat faces, and is fitted to no case, but wasn't built blind to any. Growth counted, self-limited or not, at any temperature that the paper tried, unless one foreign solid stayed favoured. The figures are rev-vdW-DF2's. Its new cases are too few for a pass. Of 6 processes that grew the metal, it grew it in 3, but all of those are just old cases with one more dose. In 6 that grew an oxide or a nitride, it grew no metal, but nothing else either. For 7 precursors, its temperatures of decomposition were a mean 219 K from the published ones (42% of the absolute temperature; +162 K with its sign), or 120 K (23%; +40 K) if their carbon can become graphite, against 85 K for guessing their median. Many of the published ones are only upper bounds, and one is disputed. On the old cases, which are no test of the changes, it grew the metal in 19 of the 24 that did (RPBE in 4, and rev-vdW-DF2 in 2 if every adsorbate crowds every other), and wrongly in 3 of the 11 that didn't. It was off by 78 K (16%; +58 K) in 18 lowest reported temperatures of growth, against 47 K for guessing, and by 267 K (50%; +255 K) in 8 of decomposition, or 126 K (24%; +37 K) with graphite, against 86 K. Temperatures outside 50 to 650 °C count as those ends, and without graphite 9 of the 15 precursors didn't decompose below 650 °C. Most of the processes that grew the metal burn the ligands of Ru, Rh or Ir, and none confirms the model's growth from a chloride, or of a silicide or an aluminide. The model also missed our pass mark on published processes for Co, Cu, Ni, Pt, W and four nitrides, with no silicide or aluminide among them. They were listed beforehand, but the model was then changed after runs on closely related cycles, and a few weren't calculated. In rev-vdW-DF2 it grew the metal in 13 of 15 that did (7 if every adsorbate crowds every other, and 4 in RPBE), though two of those were only a Cu precursor's own decomposition. The count stayed at 13 until more of nitrogen's steps were added, which made it 14, but that came after these results had been seen, so the gain is no test. It grew the metal in just 2 of 12 more that had been set aside as poorer tests. It grew a conducting nitride in 2 of 10 that did, and only from 450 °C. Of 28 that gave an oxide, another nitride or nothing, it wrongly grew the conductor in 11 (4 with that crowding), and nothing in 14. With O₂ or O₃ as the only co-reactant, all 12 processes of Co, Cu, Ni and W really gave oxides, but it gave the metal in 7. It was off by a mean 122 K (23% of the absolute temperature; +89 K with its sign) in 11 lowest reported temperatures of growth, most of all on the nitrides, against 79 K for guessing their median. In 11 temperatures of decomposition, many only bounds and none on Cu or Ni, it was off by 264 K (51%; +264 K), or 135 K (26%; +84 K) with graphite, against 66 K. Those figures count as 650 °C the 2 that didn't grow below that, and the 7 that didn't decompose (1 with graphite)."], "members": [{"member": "C49-TiSi₂(021)", "note": "Any metal from the precursor by itself grows at this compound face's rates, though it would soon cover the face, so such growth may be false. The precursor's carbon has no sink in the model's main runs, so any that stays shuts the face, and limits the growth by assumption. A lack of deposition by the precursor alone, or a window's upper end, is therefore no sign that it's stable. In the other limit, if its carbon can also become graphite with no barrier, which may be too easy, the precursor alone first goes on depositing at 400 °C in rev-vdW-DF2. Only bare C atoms and chains become graphite, so any other fragments can jam the face, and delay that by over 100 K. ", "rev-vdW-DF2": 0.0, "r²SCAN+rVV10": 0.0, "optB88-vdW": 0.0, "RPBE": 0.0}, {"member": "C54-TiSi₂(111)", "note": "The precursor's carbon has no sink in the model's main runs, so any that stays shuts the face, and limits the growth by assumption. A lack of deposition by the precursor alone, or a window's upper end, is therefore no sign that it's stable. In the other limit, if its carbon can also become graphite with no barrier, which may be too easy, the precursor alone first goes on depositing at 425 °C in rev-vdW-DF2. Only bare C atoms and chains become graphite, so any other fragments can jam the face, and delay that by over 100 K. Near or below the simulated amounts of Si*, DFT's layers rebuild the face or react, so their saturation is unsure, and a real face may go on reacting.", "rev-vdW-DF2": 0.0, "r²SCAN+rVV10": 0.0, "optB88-vdW": 0.0, "RPBE": 0.0}, {"member": "C54-TiSi₂(131)", "note": "The precursor's carbon has no sink in the model's main runs, so any that stays shuts the face, and limits the growth by assumption. A lack of deposition by the precursor alone, or a window's upper end, is therefore no sign that it's stable. In the other limit, if its carbon can also become graphite with no barrier, which may be too easy, the precursor alone first goes on depositing at 325 °C in rev-vdW-DF2. Only bare C atoms and chains become graphite, so any other fragments can jam the face, and delay that by over 100 K. Near or below the simulated amounts of Si*, DFT's layers rebuild the face or react, so their saturation is unsure, and a real face may go on reacting.", "rev-vdW-DF2": 0.0, "r²SCAN+rVV10": 0.0, "optB88-vdW": 0.0, "RPBE": 0.0}, {"member": "TiSi(210)", "note": "The precursor's carbon has no sink in the model's main runs, so any that stays shuts the face, and limits the growth by assumption. A lack of deposition by the precursor alone, or a window's upper end, is therefore no sign that it's stable. In the other limit, if its carbon can also become graphite with no barrier, which may be too easy, the precursor alone first goes on depositing at 425 °C in rev-vdW-DF2. Only bare C atoms and chains become graphite, so any other fragments can jam the face, and delay that by over 100 K. ", "rev-vdW-DF2": 0.0, "r²SCAN+rVV10": 0.0, "optB88-vdW": 0.0, "RPBE": 0.0}, {"member": "Ti₅Si₃(0001)", "note": "Any metal from the precursor by itself grows at this compound face's rates, though it would soon cover the face, so such growth may be false. The precursor's carbon has no sink in the model's main runs, so any that stays shuts the face, and limits the growth by assumption. A lack of deposition by the precursor alone, or a window's upper end, is therefore no sign that it's stable. In the other limit, if its carbon can also become graphite with no barrier, which may be too easy, the precursor alone still stops up to 650 °C in rev-vdW-DF2. Other residues, or fragments that don't reach bare C, can still shut the face, so that is no sign of stability either. Up to 400 °C the film is etched as TiI4 (which is assumed to be as volatile as TiBr4) in only some functionals (300 to 350 °C in rev-vdW-DF2; 250 to 400 °C in optB88-vdW; 200 to 325 °C in RPBE), so that may be their error.", "rev-vdW-DF2": 0.0, "r²SCAN+rVV10": 0.0, "optB88-vdW": 0.0, "RPBE": 0.0}], "agreement": {"margin": 25.0, "all methods but RPBE": {"on_each_member's_sign": {"agree": 0, "disagree": 0, "too_close_to_tell": 5}, "on_each_pair's_order": {"agree": 0, "disagree": 0, "too_close_to_tell": 10}}, "all methods": {"on_each_member's_sign": {"agree": 0, "disagree": 0, "too_close_to_tell": 5}, "on_each_pair's_order": {"agree": 0, "disagree": 0, "too_close_to_tell": 10}}, "r²SCAN+rVV10 against rev-vdW-DF2": {"on_each_member's_sign": {"agree": 0, "disagree": 0, "too_close_to_tell": 5}, "on_each_pair's_order": {"agree": 0, "disagree": 0, "too_close_to_tell": 10}, "mean_difference": 0.0, "mean_absolute_difference_as_percent_of_the_mean_size": null, "mean_absolute_difference_in_changes_between_members_as_percent_of_their_mean_size": null}, "optB88-vdW against rev-vdW-DF2": {"on_each_member's_sign": {"agree": 0, "disagree": 0, "too_close_to_tell": 5}, "on_each_pair's_order": {"agree": 0, "disagree": 0, "too_close_to_tell": 10}, "mean_difference": 0.0, "mean_absolute_difference_as_percent_of_the_mean_size": null, "mean_absolute_difference_in_changes_between_members_as_percent_of_their_mean_size": null}, "RPBE against rev-vdW-DF2": {"on_each_member's_sign": {"agree": 0, "disagree": 0, "too_close_to_tell": 5}, "on_each_pair's_order": {"agree": 0, "disagree": 0, "too_close_to_tell": 10}, "mean_difference": 0.0, "mean_absolute_difference_as_percent_of_the_mean_size": null, "mean_absolute_difference_in_changes_between_members_as_percent_of_their_mean_size": null}}}]}